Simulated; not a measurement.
{"subject": "Diffusion of C along the coincidence interface of Cu(111) with C-terminated 3C-SiC(-1-1-1)", "series": ["Solutes and the host's own atoms diffusing along the coincidence interface of Cu(111) with C-terminated 3C-SiC(-1-1-1), in which the moving element changes", "Diffusion of C along interfaces of Cu (fcc), in which the liner or cap changes"], "method": "Plane-wave PAW r²SCAN, at a cutoff of 450 eV, with no spin–orbit coupling, zero-point energy, tunnelling or entropy. The periodic cell has 163 sites and one defect, 9.1 Å from its images. Its size is fixed, as are the atoms at its second interface, 14.4 Å away through the Cu and 10.3 Å on the other side. The perfect crystal's cell has 108 sites, and meshes that are about as dense. A learned potential proposed the defect's forms and the hops between them, some of several atoms at once, from 4.5 Å into the Cu, where heights are negative, to 1.0 Å beyond the interface. The guest wasn't tried on the sites of the SiC or inside that, where it may lie lower. An optimiser of ours then relaxed on r²SCAN's forces the forms that might be lowest, and the forms and saddles of the lowest routes, aiming at 0.03 eV/Å, on 6 k-points and with a Gaussian smearing of 0.25 eV. Those runs had no spin. Hops in which atoms pass from site to site in a ring round the cell were left out. Each relaxed hop was traced from end to end, in steps that move no atom by more than about 1 Å, so a short one may have no points but its ends and its top. No frequencies were calculated. Each energy is a single point on 34 k-points, with a search for lower electronic states, extrapolated from a smearing of 0.15 eV. There the program solves a few k-points and interpolates to the rest, and the search's trials take a coarser mesh. The other methods are such single points on r²SCAN's deciding structures, on 34 k-points, scaled to their own volume of Cu: PBEsol (390 eV, lengths × 0.9964) and RPBE (390 eV, lengths × 1.0269). Lengths, charges and moments are r²SCAN's. A route is a chain of hops that carries C on without end, at least partly along the named direction, and its migration barrier is its highest point over that defect's lowest form. Each activation energy counts from the lowest state in its own cell, so where the interface binds the mover it can have a higher one than the crystal and still carry more. An activation energy adds the cost of forming that defect from the lowest state of C in the same cell, with the host's atoms taken from or given to the perfect crystal. C was made to travel only as an interstitial.", "known_errors": "In random cases without a gap, a second search, twice as hard and on another potential, changed the easiest direction's value by 0.03 eV on average (2% of the mean value), and by over 0.1 eV in 4 of 32, and the other direction's by 0.02 eV on average (1% of the mean value), and by over 0.1 eV in 3 of 32. In tests, mostly of metals' grain boundaries, a new search in a cell of about twice the area changed the easiest direction's value by 0.15 eV on average (8% of the mean value), and by over 0.1 eV in 7 of 12, and the other direction's by 0.13 eV on average (6% of the mean value), and by over 0.1 eV in 3 of 11. One ordered boundary or interface at 0 K isn't a real one, which is more disordered and has many routes.", "lab_check": "This sort missed its lab check, of activation energies along wires' interfaces. Differences between liners or caps were off by 0.39 eV, or 128% of their measured size. Real liners and caps are often amorphous, and ours are crystals.", "clean_interface": {"method": "r²SCAN", "surface_cells_of_wire_and_partner": [13, 9], "angle_between_their_shortest_lattice_vectors_deg": 13.9, "wire_strain_percent": 0, "partner_principal_strains_percent": [-1.4, -1.4], "wire_thickness_A": 14.4, "partner_thickness_A": 10.3, "wire_atoms_in_a_full_layer": 13, "wire_atoms_added_at_the_interface": 0, "wires_outer_layers": [{"atoms": 13, "spacing_from_the_partners_first_layer_A": 1.86}], "pairs_across_the_interface": {"Cu-C": {"shortest_A": 1.98, "within_2.5_A": {"pairs_per_nm2": 26.4, "mean_A": 2.25}}, "Cu-Si": {"shortest_A": 2.51, "within_2.92_A": {"pairs_per_nm2": 16.7, "mean_A": 2.69}}}, "work_of_separation_J_m2": 3.07, "work_of_parting_one_layer_within_the_wire_J_m2": 3.39, "found_by": "learned potentials' searches over translations and the number of the wire's atoms, with the lowest forms relaxed in r²SCAN. The orientation and termination were chosen, and the interface was kept sharp."}, "in_the_perfect_crystal": [{"defect": "C on a site", "searched": {"PET-MAD": {"starts": 5, "forms": 1}, "r²SCAN": {"forms": 1}}, "forms": [{"form": "A", "C": {"neighbours_A": {"Cu": [1.89, 1.89, 1.89, 1.89, 2.04]}, "next_atom_beyond_those_A": 2.96, "Voronoi_volume_A3": 9.7, "from_the_nearest_Cu_site_A": 1.55, "Bader_charge_e": -0.89}, "over_the_lowest_form_eV": {"r²SCAN": 0.0}}], "lowest_form_over_the_lowest_state_of_C_here_eV": {"r²SCAN": 1.0, "PBEsol": 1.09, "RPBE": 0.93}}, {"defect": "C as an interstitial", "searched": {"PET-MAD": {"starts": 19, "forms": 1, "paths": 3}, "r²SCAN": {"forms": 1, "paths": 1}}, "forms": [{"form": "A", "C": {"neighbours_A": {"Cu": [1.9, 1.91, 1.91, 1.91, 1.91, 1.91]}, "next_atom_beyond_those_A": 3.13, "Voronoi_volume_A3": 6.9, "Bader_charge_e": -1.01}, "over_the_lowest_form_eV": {"r²SCAN": 0.0}}], "lowest_form_over_the_lowest_state_of_C_here_eV": {"r²SCAN": 0.0, "PBEsol": 0.0, "RPBE": 0.0}, "main_hops": [{"hop": 1, "between_forms": ["A", "A"], "atoms_that_move_A": [["C", 2.53]], "C_at_the_top": {"neighbours_A": {"Cu": [1.78, 1.78, 2.07, 2.07, 2.08, 2.08]}, "next_atom_beyond_those_A": 2.88, "Voronoi_volume_A3": 7.6, "Bader_charge_e": -0.94}, "top_over_its_two_ends_eV": {"r²SCAN": [1.16, 1.16]}, "top_over_the_lowest_form_eV": {"r²SCAN": 1.16}}], "lowest_route_in_any_direction": {"hops_in_a_repeat": 1, "repeat_A": 2.53, "highest_hop": 1, "migration_barrier_eV": {"r²SCAN": 1.16, "PBEsol": 1.2, "RPBE": 1.06}}}], "at_the_interface": [{"defect": "C on a site", "searched": {"PET-MAD": {"starts": 26, "forms": 10}, "r²SCAN": {"forms": 4}}, "forms": [{"form": "A", "C": {"height_A": -0.51, "neighbours_A": {"C": [1.43]}, "next_atom_beyond_those_A": 1.96, "Voronoi_volume_A3": 9.4, "from_the_nearest_Cu_site_A": 1.06, "Bader_charge_e": -0.6}, "over_the_lowest_form_eV": {"r²SCAN": 0.0}}, {"form": "B", "C": {"height_A": -0.44, "neighbours_A": {"C": [1.41]}, "next_atom_beyond_those_A": 1.91, "Voronoi_volume_A3": 10.1, "from_the_nearest_Cu_site_A": 1.12, "Bader_charge_e": -0.53}, "over_the_lowest_form_eV": {"r²SCAN": 0.08}}], "lowest_form_over_the_lowest_state_of_C_here_eV": {"r²SCAN": 0.14, "PBEsol": 0.06, "RPBE": 0.46}}, {"defect": "C as an interstitial", "searched": {"PET-MAD": {"starts": 136, "forms": 21, "paths": 190}, "r²SCAN": {"forms": 7, "paths": 3, "further_tops_looked_at": 17}}, "forms": [{"form": "A", "C": {"height_A": -0.24, "neighbours_A": {"C": [1.37], "Cu": [1.87, 1.87, 1.87]}, "next_atom_beyond_those_A": 2.6, "Voronoi_volume_A3": 8.0, "Bader_charge_e": -0.57}, "over_the_lowest_form_eV": {"r²SCAN": 0.0}}, {"form": "B", "C": {"height_A": -1.93, "neighbours_A": {"Cu": [1.91, 1.91, 1.91, 1.93, 1.93, 1.93]}, "next_atom_beyond_those_A": 2.93, "Voronoi_volume_A3": 7.1, "Bader_charge_e": -0.99}, "over_the_lowest_form_eV": {"r²SCAN": 0.17}}, {"form": "C", "C": {"height_A": -2.07, "neighbours_A": {"Cu": [1.89, 1.89, 1.89, 1.9, 1.9, 1.92]}, "next_atom_beyond_those_A": 3.06, "Voronoi_volume_A3": 6.8, "Bader_charge_e": -1.03}, "over_the_lowest_form_eV": {"r²SCAN": 0.21}}, {"form": "D", "C": {"height_A": -2.03, "neighbours_A": {"Cu": [1.88, 1.88, 1.89, 1.91, 1.91, 1.92]}, "next_atom_beyond_those_A": 3.09, "Voronoi_volume_A3": 6.9, "Bader_charge_e": -1.01}, "over_the_lowest_form_eV": {"r²SCAN": 0.35}}, {"form": "E", "C": {"height_A": -4.04, "neighbours_A": {"Cu": [1.9, 1.9, 1.9, 1.91, 1.91, 1.91]}, "next_atom_beyond_those_A": 3.06, "Voronoi_volume_A3": 6.9, "Bader_charge_e": -1.01}, "over_the_lowest_form_eV": {"r²SCAN": 0.42}}], "lowest_form_over_the_lowest_state_of_C_here_eV": {"r²SCAN": 0.0, "PBEsol": 0.0, "RPBE": 0.0}, "main_hops": [{"hop": 1, "between_forms": ["D", "B"], "atoms_that_move_A": [["C", 2.36]], "C_at_the_top": {"height_A": -1.97, "neighbours_A": {"Cu": [1.82, 1.84, 1.94, 1.98, 2.08]}, "next_atom_beyond_those_A": 2.41, "Voronoi_volume_A3": 7.8, "Bader_charge_e": -0.91}, "top_over_its_two_ends_eV": {"r²SCAN": [0.71, 0.88]}, "top_over_the_lowest_form_eV": {"r²SCAN": 1.05}}, {"hop": 2, "between_forms": ["C", "D"], "atoms_that_move_A": [["C", 2.67]], "C_at_the_top": {"height_A": -2.08, "neighbours_A": {"Cu": [1.79, 1.79, 1.94, 1.97, 2.15, 2.21]}, "next_atom_beyond_those_A": 2.62, "Voronoi_volume_A3": 7.5, "Bader_charge_e": -0.97}, "top_over_its_two_ends_eV": {"r²SCAN": [0.84, 0.71]}, "top_over_the_lowest_form_eV": {"r²SCAN": 1.05}}, {"hop": 3, "between_forms": ["C", "E"], "atoms_that_move_A": [["C", 2.49]], "C_at_the_top": {"height_A": -3.07, "neighbours_A": {"Cu": [1.79, 1.79, 2.03, 2.06, 2.08, 2.1]}, "next_atom_beyond_those_A": 2.77, "Voronoi_volume_A3": 7.6, "Bader_charge_e": -0.96}, "top_over_its_two_ends_eV": {"r²SCAN": [0.98, 0.77]}, "top_over_the_lowest_form_eV": {"r²SCAN": 1.19}}], "lowest_route_along_[-101]": {"hops_in_a_repeat": 6, "repeat_A": {"[-101]": 6.32, "[1-21]": 6.57}, "highest_hop": 3, "migration_barrier_eV": {"r²SCAN": 1.19, "PBEsol": 1.15, "RPBE": 1.39}}, "lowest_route_along_[1-21]": {"hops_in_a_repeat": 6, "repeat_A": {"[-101]": 6.32, "[1-21]": 6.57}, "highest_hop": 3, "migration_barrier_eV": {"r²SCAN": 1.19, "PBEsol": 1.15, "RPBE": 1.39}}}], "result": {"in the perfect crystal": {"carried_in_r²SCAN_by": "C as an interstitial", "activation_energy_eV": {"r²SCAN": 1.16, "PBEsol": 1.2, "RPBE": 1.06}}, "along [-101]": {"carried_in_r²SCAN_by": "C as an interstitial", "activation_energy_eV": {"r²SCAN": 1.19, "PBEsol": 1.15, "RPBE": 1.39}}, "along [1-21]": {"carried_in_r²SCAN_by": "C as an interstitial", "activation_energy_eV": {"r²SCAN": 1.19, "PBEsol": 1.15, "RPBE": 1.39}}, "segregation_energy_eV_negative_if_bound": {"r²SCAN": -0.31, "PBEsol": -0.21, "RPBE": -0.63}, "easiest_top_over_the_lowest_state_in_the_perfect_crystal_eV": {"r²SCAN": 0.88, "PBEsol": 0.94, "RPBE": 0.76}, "easiest_direction_less_the_perfect_crystal_eV": {"r²SCAN": 0.03, "PBEsol": -0.05, "RPBE": 0.33}, "agreement": "In RPBE the activation energy is higher along the interface. In r²SCAN and PBEsol the difference is within 0.05 eV of zero. They span 0.38 eV, or 115% of the largest.", "with_the_segregation_energy_counted": {"about": "That difference plus the segregation energy is the change in the activation energy of the flux of C, while it's dilute and in equilibrium with the perfect crystal. A strongly bound one soon fills its sites, and then gains less.", "easiest_direction_less_the_perfect_crystal_eV": {"r²SCAN": -0.28, "PBEsol": -0.26, "RPBE": -0.29}, "agreement": "The methods agree on the sign. In r²SCAN, PBEsol and RPBE that flux has a lower activation energy along the interface. They span 0.03 eV, or 10% of the largest."}, "log10_rates": {"about": "The common logarithm of (kT/h) exp(−E/kT), per second, with that activation energy as E. The prefactor is assumed, and entropies and correlation are left out, so it may be off by a few powers of ten.", "at_100_C": {"easiest direction": {"r²SCAN": -3.2, "PBEsol": -2.6, "RPBE": -5.9, "spread": 3.3}, "perfect crystal": {"r²SCAN": -2.8, "PBEsol": -3.3, "RPBE": -1.4, "spread": 1.9}}, "at_400_C": {"easiest direction": {"r²SCAN": 4.2, "PBEsol": 4.5, "RPBE": 2.7, "spread": 1.8}, "perfect crystal": {"r²SCAN": 4.5, "PBEsol": 4.2, "RPBE": 5.2, "spread": 1.0}}}}, "structures": {"of": "C as an interstitial, at the interface, relaxed in r²SCAN", "cell_A": [[8.8487, 2.1895, 0.0], [-6.3205, 6.5684, 0.0], [0.0, 0.0, 24.6943]], "interface_at_z_A": 12.35, "symbols": "Cu Cu Cu Cu Cu Cu Cu Cu Cu Cu Cu Cu Cu C C C C C C C C C Si Si Si Si Si Si Si Si Si Cu Cu Cu Cu Cu Cu Cu Cu Cu Cu Cu Cu Cu Cu Cu Cu Cu Cu Cu Cu Cu Cu Cu Cu Cu Cu Cu Cu Cu Cu Cu Cu Cu Cu Cu Cu Cu Cu Cu Cu Cu Cu Cu Cu Cu Cu Cu Cu Cu Cu Cu Cu Cu Cu Cu Cu Cu Cu Cu Cu Cu Cu Cu Cu Cu Cu Cu Cu Cu Cu Cu Cu Cu Cu Cu Cu Cu Cu C C C C C C C C C Si Si Si Si Si Si Si Si Si C C C C C C C C C Si Si Si Si Si Si Si Si Si C C C C C C C C C Si Si Si Si Si Si Si Si Si C", "lowest_form_A": [[5.08, 4.35, 23.7], [3.79, 6.54, 23.66], [0.0, 0.0, 23.53], [-1.2, 2.2, 23.7], [-2.51, 4.33, 23.79], [-3.81, 6.51, 23.7], [1.3, 2.2, 23.66], [0.04, 4.42, 23.79], [-1.32, 6.58, 23.79], [3.76, 2.18, 23.7], [2.54, 4.41, 23.7], [1.23, 6.62, 23.7], [6.3, 2.21, 23.66], [4.63, 6.55, 20.83], [0.0, 0.0, 20.83], [1.68, 5.85, 20.83], [-2.1, 2.19, 20.83], [5.89, 1.47, 20.83], [-1.26, 5.11, 20.84], [3.79, 3.65, 20.83], [-3.38, 7.29, 20.83], [0.86, 2.93, 20.83], [-2.52, 3.89, 21.5], [-4.64, 6.06, 21.48], [3.36, 5.35, 21.5], [-0.4, 1.71, 21.48], [1.25, 7.56, 21.48], [0.43, 4.63, 21.5], [5.48, 3.18, 21.5], [-1.69, 6.81, 21.5], [2.54, 2.43, 21.5], [6.33, 3.66, 1.07], [5.04, 5.83, 1.09], [-5.07, 5.83, 1.03], [0.02, 1.45, 1.03], [-1.25, 3.64, 1.1], [-2.54, 5.83, 1.1], [2.54, 1.45, 1.07], [1.28, 3.64, 1.09], [-0.0, 5.86, 1.1], [5.06, 1.48, 1.09], [3.79, 3.65, 1.09], [2.51, 5.84, 1.07], [1.26, 8.05, 1.03], [7.6, 2.92, 3.11], [-2.52, 2.92, 3.12], [-3.8, 5.1, 3.12], [1.26, 0.72, 3.11], [0.01, 2.91, 3.12], [-1.26, 5.11, 3.12], [-2.53, 7.3, 3.12], [2.54, 2.91, 3.12], [1.27, 5.11, 3.12], [0.0, 7.31, 3.12], [5.07, 2.93, 3.12], [3.78, 5.11, 3.12], [2.52, 7.3, 3.11], [-2.52, 4.37, 5.15], [-3.8, 6.56, 5.16], [1.27, 2.18, 5.17], [0.01, 4.38, 5.15], [-1.27, 6.57, 5.15], [3.8, 2.18, 5.16], [2.53, 4.38, 5.16], [1.26, 6.58, 5.16], [6.33, 2.19, 5.16], [5.06, 4.38, 5.15], [3.79, 6.57, 5.16], [0.0, -0.0, 5.19], [-1.25, 2.19, 5.16], [-1.23, 3.66, 7.2], [-2.53, 5.81, 7.2], [2.53, 1.44, 7.19], [1.26, 3.65, 7.19], [-0.02, 5.85, 7.2], [5.06, 1.44, 7.19], [3.8, 3.65, 7.18], [2.52, 5.85, 7.19], [1.26, 8.03, 7.25], [6.34, 3.65, 7.19], [5.07, 5.84, 7.19], [-5.06, 5.83, 7.25], [0.01, 1.46, 7.25], [0.01, 2.91, 9.32], [-1.26, 5.11, 9.29], [-2.51, 7.23, 9.2], [2.5, 2.89, 9.17], [1.21, 5.13, 9.2], [0.01, 7.3, 9.32], [5.1, 2.9, 9.17], [3.8, 5.15, 9.17], [2.53, 7.29, 9.33], [7.59, 2.92, 9.33], [-2.47, 2.96, 9.2], [-3.79, 5.11, 9.32], [1.27, 0.72, 9.33], [1.22, 2.28, 11.39], [-0.05, 4.36, 11.39], [-1.21, 6.52, 11.39], [3.79, 2.08, 11.1], [2.44, 4.44, 11.1], [1.33, 6.51, 11.39], [6.28, 2.1, 11.39], [5.17, 4.43, 11.11], [3.9, 6.57, 11.39], [0.01, -0.0, 11.36], [-1.33, 2.16, 11.39], [-2.5, 4.44, 11.39], [-3.77, 6.65, 11.39], [-0.42, 8.02, 13.3], [3.79, 3.65, 13.48], [2.95, 0.74, 13.3], [1.69, 5.84, 13.3], [0.84, 2.92, 13.29], [0.0, 0.0, 13.35], [-1.26, 5.11, 13.21], [6.74, 4.38, 13.29], [-4.21, 4.38, 13.3], [1.27, 7.54, 13.9], [5.56, 3.14, 13.96], [-1.69, 6.81, 13.88], [3.36, 5.43, 13.96], [2.47, 2.38, 13.96], [-4.64, 6.08, 13.9], [0.42, 4.63, 13.88], [-0.42, 1.7, 13.9], [-2.52, 3.89, 13.88], [5.49, 3.16, 15.83], [3.37, 5.36, 15.84], [2.52, 2.43, 15.84], [1.27, 7.54, 15.81], [0.42, 4.62, 15.79], [-0.42, 1.71, 15.81], [-1.68, 6.81, 15.79], [-2.52, 3.9, 15.79], [-4.63, 6.08, 15.81], [7.18, 2.67, 16.44], [5.07, 4.87, 16.43], [4.22, 1.94, 16.43], [2.95, 7.07, 16.44], [2.1, 4.14, 16.43], [1.26, 1.21, 16.44], [0.0, 6.33, 16.42], [-0.84, 3.41, 16.42], [-2.95, 5.6, 16.42], [5.06, 4.87, 18.32], [2.95, 7.06, 18.33], [2.11, 4.14, 18.32], [7.17, 2.68, 18.33], [-0.0, 6.33, 18.32], [-0.84, 3.41, 18.32], [4.21, 1.94, 18.32], [-2.95, 5.59, 18.32], [1.26, 1.22, 18.33], [-2.1, 2.19, 18.94], [4.64, 6.57, 18.94], [3.79, 3.65, 18.94], [0.0, 0.0, 18.94], [1.68, 5.84, 18.94], [0.85, 2.92, 18.94], [5.9, 1.46, 18.94], [-1.26, 5.11, 18.95], [-3.37, 7.29, 18.94], [3.8, 3.65, 12.11]], "top_of_the_easiest_route_A": [[5.08, 4.35, 23.7], [3.79, 6.54, 23.66], [0.0, 0.0, 23.53], [-1.2, 2.2, 23.7], [-2.51, 4.33, 23.79], [-3.81, 6.51, 23.7], [1.3, 2.2, 23.66], [0.04, 4.42, 23.79], [-1.32, 6.58, 23.79], [3.76, 2.18, 23.7], [2.54, 4.41, 23.7], [1.23, 6.62, 23.7], [6.3, 2.21, 23.66], [4.63, 6.55, 20.83], [0.0, 0.0, 20.83], [1.68, 5.85, 20.83], [-2.1, 2.19, 20.83], [5.89, 1.47, 20.83], [-1.26, 5.11, 20.84], [3.79, 3.65, 20.83], [-3.38, 7.29, 20.83], [0.86, 2.93, 20.83], [-2.52, 3.89, 21.5], [-4.64, 6.06, 21.48], [3.36, 5.35, 21.5], [-0.4, 1.71, 21.48], [1.25, 7.56, 21.48], [0.43, 4.63, 21.5], [5.48, 3.18, 21.5], [-1.69, 6.81, 21.5], [2.54, 2.43, 21.5], [6.33, 3.66, 1.09], [5.04, 5.82, 1.11], [-5.07, 5.82, 1.05], [0.02, 1.44, 1.05], [-1.25, 3.64, 1.12], [-2.54, 5.82, 1.12], [2.54, 1.44, 1.09], [1.28, 3.63, 1.11], [-0.01, 5.84, 1.12], [5.05, 1.47, 1.1], [3.79, 3.64, 1.1], [2.51, 5.83, 1.08], [1.26, 8.04, 1.05], [7.59, 2.91, 3.13], [-2.52, 2.9, 3.16], [-3.81, 5.08, 3.16], [1.26, 0.7, 3.13], [0.01, 2.89, 3.15], [-1.27, 5.09, 3.17], [-2.52, 7.28, 3.16], [2.53, 2.89, 3.16], [1.25, 5.09, 3.16], [-0.0, 7.29, 3.15], [5.06, 2.92, 3.15], [3.77, 5.09, 3.15], [2.52, 7.28, 3.12], [-2.53, 4.36, 5.22], [-3.78, 6.54, 5.21], [1.26, 2.14, 5.23], [-0.01, 4.34, 5.21], [-1.26, 6.55, 5.22], [3.81, 2.17, 5.2], [2.5, 4.34, 5.21], [1.25, 6.54, 5.2], [6.32, 2.17, 5.19], [5.04, 4.37, 5.19], [3.77, 6.54, 5.2], [0.0, -0.04, 5.2], [-1.25, 2.15, 5.22], [-1.28, 3.58, 7.29], [-2.5, 5.81, 7.3], [2.61, 1.45, 7.24], [1.23, 3.58, 7.28], [-0.01, 5.77, 7.26], [5.1, 1.44, 7.28], [3.75, 3.65, 7.24], [2.5, 5.81, 7.26], [1.24, 7.97, 7.24], [6.25, 3.64, 7.21], [5.03, 5.82, 7.26], [-5.01, 5.79, 7.25], [0.0, 1.34, 7.34], [-0.06, 2.67, 9.39], [-1.21, 4.93, 9.37], [-2.27, 7.19, 9.4], [2.47, 2.94, 9.34], [1.25, 4.99, 9.35], [0.08, 7.11, 9.34], [4.8, 2.9, 9.35], [3.73, 5.13, 9.34], [2.57, 7.3, 9.31], [7.06, 2.83, 9.34], [-2.64, 2.88, 9.35], [-3.7, 5.04, 9.36], [1.78, 0.7, 9.38], [1.25, 2.16, 11.44], [-0.0, 4.19, 11.45], [-1.16, 6.33, 11.46], [3.73, 2.08, 11.49], [2.57, 4.32, 11.48], [1.38, 6.41, 11.37], [6.19, 1.94, 11.39], [5.0, 4.24, 11.46], [3.89, 6.56, 11.39], [-0.02, 0.04, 11.27], [-1.45, 2.08, 11.4], [-2.52, 4.3, 11.46], [-3.68, 6.51, 11.47], [-0.42, 8.03, 13.31], [3.8, 3.67, 13.24], [2.96, 0.76, 13.3], [1.7, 5.84, 13.29], [0.83, 2.94, 13.29], [0.0, 0.02, 13.28], [-1.26, 5.12, 13.25], [6.73, 4.4, 13.3], [-4.19, 4.41, 13.29], [1.28, 7.56, 13.87], [5.48, 3.16, 13.88], [-1.68, 6.83, 13.91], [3.39, 5.38, 13.88], [2.52, 2.46, 13.89], [-4.64, 6.11, 13.88], [0.43, 4.64, 13.9], [-0.42, 1.71, 13.88], [-2.52, 3.91, 13.91], [5.48, 3.17, 15.79], [3.38, 5.36, 15.79], [2.53, 2.45, 15.79], [1.27, 7.55, 15.79], [0.42, 4.63, 15.8], [-0.42, 1.72, 15.79], [-1.68, 6.82, 15.8], [-2.52, 3.91, 15.8], [-4.63, 6.1, 15.79], [7.17, 2.68, 16.41], [5.06, 4.87, 16.42], [4.22, 1.96, 16.42], [2.96, 7.07, 16.41], [2.11, 4.15, 16.42], [1.26, 1.23, 16.41], [0.01, 6.34, 16.42], [-0.84, 3.42, 16.42], [-2.95, 5.61, 16.42], [5.06, 4.87, 18.31], [2.95, 7.06, 18.31], [2.11, 4.15, 18.31], [7.16, 2.68, 18.31], [0.0, 6.34, 18.31], [-0.84, 3.41, 18.31], [4.21, 1.95, 18.31], [-2.95, 5.6, 18.32], [1.27, 1.23, 18.31], [-2.1, 2.2, 18.94], [4.64, 6.57, 18.94], [3.8, 3.66, 18.94], [0.0, 0.01, 18.93], [1.69, 5.85, 18.94], [0.85, 2.93, 18.94], [5.9, 1.47, 18.94], [-1.26, 5.12, 18.94], [-3.37, 7.3, 18.94], [-0.01, 0.57, 9.28]]}, "run_times": ["search for forms and paths on the learned potential PET-MAD, 13 runs (108 to 164 atoms): 2 to 571 s each on 8 vCPUs (AMD EPYC, Intel Xeon).", "search for forms and paths on the learned potential PET-MAD (164 atoms): 2,368 s on 16 vCPUs (AMD EPYC).", "force constants on the learned potential PET-MAD, from which DFT's optimiser starts, 8 runs (163 to 164 atoms): 61 to 137 s each on 8 vCPUs (AMD EPYC).", "r²SCAN relaxations of forms, paths and saddles in the DFT code, 8 runs (163 to 164 atoms): 11 to 115 s each on one H100.", "r²SCAN single point, with a search for lower electronic states, in the DFT code, 6 runs (108 to 163 atoms): 36 to 46 s each on one H100.", "PBEsol stresses of the perfect crystal, for its lattice, in the DFT code (1 atoms): 4 s on 16 vCPUs (AMD EPYC).", "PBEsol single point, with a search for lower electronic states, in the DFT code (163 atoms): 23 s on one H100.", "RPBE stresses of the perfect crystal, for its lattice, in the DFT code (1 atoms): 5 s on 16 vCPUs (AMD EPYC).", "RPBE single point, with a search for lower electronic states, in the DFT code (163 atoms): 27 s on one H100.", "r²SCAN relaxations of forms, paths and saddles in the DFT code, 7 runs (108 to 164 atoms): 204 to 1,206 s each on 8 vCPUs (AMD EPYC, AMD EPYC 9755, Intel Xeon).", "r²SCAN single point, with a search for lower electronic states, in the DFT code, 9 runs (108 to 164 atoms): 371 to 1,150 s each on 16 vCPUs (AMD EPYC, AMD EPYC 9755, Intel Xeon).", "PBEsol single point, with a search for lower electronic states, in the DFT code, 2 runs (164 atoms): 483 to 502 s each on 16 vCPUs (Intel Xeon 6975P-C).", "RPBE single point, with a search for lower electronic states, in the DFT code, 2 runs (164 atoms): 602 to 641 s each on 16 vCPUs (AMD EPYC 9755, Intel Xeon 6975P-C).", "PBEsol single point, with a search for lower electronic states, in the DFT code (163 atoms): 26 s on one H200.", "RPBE single point, with a search for lower electronic states, in the DFT code (163 atoms): 27 s on one H200.", "PBEsol single point, with a search for lower electronic states, in the DFT code, 4 runs (108 to 109 atoms): 364 to 705 s each on 8 vCPUs (AMD EPYC, AMD EPYC 9755, Intel Xeon).", "RPBE single point, with a search for lower electronic states, in the DFT code, 4 runs (108 to 109 atoms): 389 to 786 s each on 8 vCPUs (AMD EPYC, AMD EPYC 9755)."]}